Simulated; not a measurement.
{"material": "Fm-3m PbS(100) on Pmn2₁ Cu₂CdSiSe₄(010)", "family": "junctions of semiconductors and insulators", "design": {"substrate": "Cu2CdSiSe4", "film": "PbS", "fit": 1}, "method": "One abrupt interface between two stoichiometric slabs in vacuum, at 0 K, with the film strained to the substrate. Indices are on the axes of each space group's standard setting. Each crystal was relaxed beforehand in r²SCAN+rVV10 in VASP. The learned potential PET-MAD ranked its faces and endings, and with D3 chose the arrangement, and but for magnetic metals and some other magnets set the film's thinning and inner displacements and each slab's far face, which DFT holds as they are. r²SCAN+rVV10 in our DFT code (PAW, 480 eV, dipole correction) relaxed up to 6 Å on each side of the interface, and the same atoms of each slab alone, for up to three pairs of endings. The values are those of the pair with the highest work of separation less the cost of its two cuts, which is the potential's less what the bare slabs gain in DFT. Band edges are those of the unstrained bulk crystals in HSE06, plus any spin–orbit shift, lined up by the atoms' potentials in each slab's middle, and followed to the interface along any field there. The spin–orbit shifts of PbS are HSE06's own, on that build. They're how far the whole zone's edges move, against the mean potential, when the coupling is turned on. The spin–orbit shifts of Cu₂CdSiSe₄ are from r²SCAN in VASP.", "check_against_measurements": {"summary": "The valence offsets were compared with published measurements on 103 pairs, whatever face was measured, and the conduction offsets on 40, many of them derived from measured gaps. They were 0.91 and 0.93 eV off (root mean square). Half of the valence offsets were within 0.38 eV, but 19 missed by over 1 eV, and the worst by 3.9 eV. Sorted afterwards, those with a face that is said to be made neutral by a partly filled plane, or with a warning of a field, did no better than predicting no change, and those with a gap of over 6 eV were about 1.2 eV off. The work and the dipole are unchecked. About a fifth of the library was added after this comparison: most of its magnets, ordered alloys and semimetals, every crystal of over 24 atoms, and those with Pr, Nd or a noble gas.", "properties": {"valence offset": {"bar": "missed, with a mean error in a change of 0.92 eV, against a bar of 0.35 and 1.76 for predicting no change", "least_change_taken_as_resolved": "0.95 eV"}, "conduction offset": {"bar": "missed, with a mean error in a change of 0.70 eV, against a bar of 0.35 and 1.42 for predicting no change", "least_change_taken_as_resolved": "0.95 eV"}}}, "known_limit": "Our DFT code often warns that a k-mesh, which is shifted off Γ, lacks the crystal's symmetry. For 107 bulk crystals with that warning, the HSE06 gaps were within 0.1 eV of VASP's. Its effect on the slabs is untested.", "warnings": ["Nothing tests how far the two crystals would react in time, or whether this interface could be grown. Other faces, endings or oxygen contents can give very different values."], "caution": "Some of these results are doubtful; see the notes after them.", "substrate": {"formula": "Cu2CdSiSe4", "space_group": "Pmn2_1", "lattice_lengths_A": [7.989, 6.775, 6.556], "face": "(010)", "cells_in_the_ending": 1, "outer_planes_before_relaxing": "Cu₂Se₂, SiSe at 1.0 Å, CdSe at 1.3 Å", "on_the_relaxed_bare_face": "each element's outermost atom lies at a depth of 0.0 Å for Se, 0.8 Å for Cu, 1.1 Å for Si and 1.3 Å for Cd", "hse06_gap_eV": 1.57, "r2scan_rvv10_gap_without_spin_orbit_coupling_eV": 0.8, "spin_orbit_coupling_included": true, "bare_ionisation_energy_eV": 5.58, "bare_electron_affinity_eV": 4.01}, "film": {"formula": "PbS", "space_group": "Fm-3m", "lattice_lengths_A": [5.944, 5.944, 5.944], "face": "(100)", "cells_in_the_ending": 1, "outer_planes_before_relaxing": "PbS, PbS at 3.0 Å", "on_the_relaxed_bare_face": "each element's outermost atom lies at a depth of 0.0 Å for Pb and 0.1 Å for S", "note": "The lattice lengths are the unstrained crystal's, and the bare levels the strained film's.", "hse06_gap_eV": 0.3, "r2scan_rvv10_gap_without_spin_orbit_coupling_eV": 0.59, "spin_orbit_coupling_included": true, "bare_ionisation_energy_eV": 4.4, "bare_electron_affinity_eV": 4.09}, "fit": "6 cells of PbS(100) on 2 of Cu₂CdSiSe₄(010), with [011] along [100], in 104.8 Å² and 224 atoms; the film is strained by +4.0% and −5.0% in the plane and +0.3% along its normal", "values": {"valence_offset_eV": 1.31, "conduction_offset_eV": 0.04, "work_of_separation_J_per_m2": 0.33, "shortest_distance_across_A": 3.19, "interface_dipole_eV": 0.12, "alignment": "between types I and II, as the two conduction edges are nearly level"}, "standard_errors": {"valence_offset_eV": 0.2, "conduction_offset_eV": 0.2, "interface_dipole_eV": 0.2}, "definitions": {"valence_offset_eV": "The film's valence edge less the substrate's.", "conduction_offset_eV": "The film's conduction edge less the substrate's.", "work_of_separation_J_per_m2": "The energy to part the interface into two relaxed slabs, with the film still strained.", "shortest_distance_across_A": "The shortest distance between an atom of the substrate and one of the film.", "interface_dipole_eV": "How far joining raises the film's levels against the substrate's, from where a common vacuum level puts them.", "standard_errors": "Rough allowances for tied endings, a field in a slab, charge in r²SCAN's bands or a semimetal's gap on the k-mesh. They aren't statistical, and leave out the method's own error."}, "search": ["the learned potential PET-MAD, with D3's dispersion, relaxed 32 placings, and has a work of separation of 0.37 J/m² for this one", "Cu₂CdSiSe₄ ends, before relaxing and in one cell of its face, in Cu₂Se₂, SiSe at 1.0 Å, CdSe at 1.3 Å", "PbS ends, before relaxing and in one cell of its face, in PbS, PbS at 3.0 Å"], "other_endings": [], "bonding": "shortest distance across 3.19 Å (Pb–Se, the film's atom first); contacts within 1.17 times their covalent radii and 0.7 Å of both atoms' shortest: none", "structure": {"cell_A": [[0.0, 7.989, 0.0], [-13.113, 0.0, 0.0], [0.0, 0.0, 64.0]], "symbols": "Se Se Cu Cu Se Si Cd Se Se Cd Si Se Cu Cu Se Se Se Se Cu Cu Se Si Cd Se Se Cd Si Se Cu Cu Se Se Se Se Cu Cu Se Si Cd Se Se Cd Si Se Cu Cu Se Se Se Se Cu Cu Se Si Cd Se Se Cd Si Se Cu Cu Se Se Se Se Cu Cu Se Si Cd Se Se Cd Si Se Cu Cu Se Se Se Se Cu Cu Se Si Cd Se Se Cd Si Se Cu Cu Se Se Se Se Cu Cu Se Si Cd Se Se Cd Si Se Cu Cu Se Se Se Se Cu Cu Se Si Cd Se Se Cd Si Se Cu Cu Se Se Pb S Pb S Pb S Pb S Pb S Pb S Pb S Pb S Pb S Pb S Pb S Pb S Pb S Pb S Pb S Pb S Pb S Pb S Pb S Pb S Pb S Pb S Pb S Pb S Pb S Pb S Pb S Pb S Pb S Pb S Pb S Pb S Pb S Pb S Pb S Pb S Pb S Pb S Pb S Pb S Pb S Pb S Pb S Pb S Pb S Pb S Pb S Pb S", "substrate_atoms": 128, "positions_from_the_learned_potential_A": [[-0.84, 2.19, 7.6], [-0.84, 5.81, 7.6], [-3.0, 2.04, 8.44], [-3.0, 5.95, 8.44], [-4.31, 3.99, 8.43], [-0.06, 4.0, 8.76], [-0.14, 0.01, 8.94], [-4.0, 7.99, 9.04], [-0.65, 4.0, 10.99], [-3.31, 3.99, 10.93], [-3.32, 0.0, 11.22], [-1.04, 0.0, 11.42], [-6.56, 2.01, 12.17], [-6.56, 5.98, 12.17], [-4.17, 1.82, 12.3], [-4.17, 6.17, 12.3], [-0.89, 2.17, 14.43], [-0.89, 5.81, 14.43], [-3.28, 1.99, 14.56], [-3.28, 6.0, 14.56], [-4.32, 3.99, 15.35], [-0.05, 3.99, 15.55], [-0.02, 0.0, 15.72], [-3.93, 0.0, 15.74], [-0.65, 3.99, 17.76], [-3.3, 3.99, 17.79], [-3.33, 0.0, 17.96], [-1.04, 0.0, 18.16], [-6.56, 2.01, 18.95], [-6.56, 5.98, 18.95], [-4.17, 1.82, 19.08], [-4.17, 6.17, 19.08], [-0.89, 2.17, 21.2], [-0.89, 5.81, 21.2], [-3.28, 1.99, 21.33], [-3.28, 6.0, 21.33], [-4.32, 3.99, 22.12], [-0.05, 3.99, 22.32], [-0.02, 0.0, 22.49], [-3.93, 0.0, 22.52], [-0.65, 3.99, 24.54], [-3.3, 3.99, 24.56], [-3.33, 0.0, 24.73], [-1.04, 0.0, 24.93], [-6.56, 2.01, 25.72], [-6.56, 5.98, 25.72], [-4.17, 1.82, 25.85], [-4.17, 6.17, 25.85], [-0.89, 2.17, 27.98], [-0.89, 5.81, 27.98], [-3.27, 1.96, 28.1], [-3.27, 6.02, 28.1], [-4.33, 3.99, 28.81], [-0.04, 3.99, 29.05], [-0.06, 7.99, 29.34], [-3.94, 7.99, 29.27], [-0.69, 4.0, 31.27], [-3.33, 4.0, 31.21], [-3.33, 0.0, 31.48], [-1.03, 0.0, 31.86], [-6.36, 1.93, 31.84], [-6.36, 6.05, 31.85], [-4.15, 1.85, 32.54], [-4.14, 6.15, 32.54], [-7.4, 2.19, 7.6], [-7.39, 5.81, 7.6], [-9.56, 2.04, 8.44], [-9.56, 5.95, 8.44], [-10.87, 3.99, 8.43], [-6.61, 4.0, 8.76], [-6.7, 0.01, 8.94], [-10.55, 7.99, 9.04], [-7.2, 4.0, 10.99], [-9.87, 3.99, 10.93], [-9.88, 0.0, 11.22], [-7.6, 0.0, 11.42], [-13.11, 2.01, 12.17], [-13.11, 5.98, 12.17], [-10.73, 1.82, 12.3], [-10.73, 6.17, 12.3], [-7.45, 2.17, 14.43], [-7.45, 5.81, 14.43], [-9.83, 1.99, 14.56], [-9.83, 6.0, 14.56], [-10.87, 3.99, 15.35], [-6.61, 3.99, 15.55], [-6.58, 0.0, 15.72], [-10.49, 0.0, 15.74], [-7.21, 3.99, 17.76], [-9.86, 3.99, 17.79], [-9.89, 0.0, 17.96], [-7.59, 0.0, 18.16], [-13.11, 2.01, 18.95], [-13.11, 5.98, 18.95], [-10.73, 1.82, 19.08], [-10.73, 6.17, 19.08], [-7.45, 2.17, 21.2], [-7.45, 5.81, 21.2], [-9.83, 1.99, 21.33], [-9.83, 6.0, 21.33], [-10.87, 3.99, 22.12], [-6.61, 3.99, 22.32], [-6.58, 0.0, 22.49], [-10.49, 0.0, 22.52], [-7.21, 3.99, 24.54], [-9.86, 3.99, 24.56], [-9.89, 0.0, 24.73], [-7.59, 0.0, 24.93], [-13.11, 2.01, 25.72], [-13.11, 5.98, 25.72], [-10.73, 1.82, 25.85], [-10.73, 6.17, 25.85], [-7.45, 2.17, 27.98], [-7.45, 5.81, 27.98], [-9.82, 1.95, 28.1], [-9.83, 6.03, 28.1], [-10.89, 3.99, 28.8], [-6.61, 3.99, 29.05], [-6.62, 7.99, 29.37], [-10.51, 7.99, 29.28], [-7.28, 4.0, 31.25], [-9.95, 4.0, 31.23], [-9.91, 0.01, 31.49], [-7.64, 7.99, 31.91], [-12.88, 1.96, 31.99], [-12.88, 6.03, 31.99], [-10.65, 1.85, 32.62], [-10.65, 6.15, 32.62], [-2.12, 4.04, 56.4], [-4.3, 2.05, 56.35], [-4.31, 2.05, 53.57], [-2.12, 4.05, 53.62], [-2.12, 4.05, 50.47], [-4.31, 2.05, 50.47], [-4.31, 2.05, 47.49], [-2.12, 4.05, 47.49], [-2.12, 4.05, 44.51], [-4.31, 2.05, 44.51], [-4.31, 2.05, 41.53], [-2.12, 4.05, 41.53], [-2.1, 4.04, 38.41], [-4.29, 2.04, 38.54], [-4.38, 2.04, 35.68], [-2.03, 4.04, 35.6], [-10.87, 4.04, 56.4], [-13.04, 2.05, 56.35], [-13.05, 2.05, 53.57], [-10.86, 4.05, 53.62], [-10.86, 4.05, 50.47], [-13.05, 2.05, 50.47], [-13.05, 2.05, 47.49], [-10.86, 4.05, 47.49], [-10.86, 4.05, 44.51], [-13.05, 2.05, 44.51], [-13.05, 2.05, 41.53], [-10.86, 4.05, 41.53], [-10.86, 4.04, 38.4], [-13.04, 2.05, 38.34], [-0.03, 2.03, 35.5], [-10.79, 4.04, 35.64], [-6.49, 4.04, 56.4], [-8.67, 2.05, 56.35], [-8.68, 2.05, 53.57], [-6.49, 4.05, 53.62], [-6.49, 4.05, 50.47], [-8.68, 2.05, 50.47], [-8.68, 2.05, 47.49], [-6.49, 4.05, 47.49], [-6.49, 4.05, 44.51], [-8.68, 2.05, 44.51], [-8.68, 2.05, 41.53], [-6.49, 4.05, 41.53], [-6.5, 4.04, 38.41], [-8.66, 2.05, 38.39], [-8.77, 2.03, 35.54], [-6.42, 4.04, 35.59], [-2.12, 0.05, 56.4], [-4.3, 6.05, 56.35], [-4.31, 6.05, 53.57], [-2.12, 0.05, 53.62], [-2.12, 0.05, 50.47], [-4.31, 6.04, 50.47], [-4.31, 6.04, 47.49], [-2.12, 0.05, 47.49], [-2.12, 0.05, 44.51], [-4.31, 6.04, 44.51], [-4.31, 6.04, 41.53], [-2.12, 0.05, 41.53], [-2.11, 0.05, 38.44], [-4.29, 6.04, 38.54], [-4.38, 6.05, 35.68], [-2.05, 0.05, 35.65], [-10.87, 0.05, 56.4], [-13.04, 6.05, 56.35], [-13.05, 6.05, 53.57], [-10.86, 0.05, 53.62], [-10.86, 0.05, 50.47], [-13.05, 6.04, 50.47], [-13.05, 6.04, 47.49], [-10.86, 0.05, 47.49], [-10.86, 0.05, 44.51], [-13.05, 6.04, 44.51], [-13.05, 6.04, 41.53], [-10.86, 0.05, 41.53], [-10.86, 0.04, 38.45], [-13.04, 6.03, 38.35], [-0.03, 6.04, 35.5], [-10.8, 0.04, 35.74], [-6.49, 0.05, 56.4], [-8.67, 6.05, 56.35], [-8.68, 6.05, 53.57], [-6.49, 0.05, 53.62], [-6.49, 0.05, 50.47], [-8.68, 6.04, 50.47], [-8.68, 6.04, 47.49], [-6.49, 0.05, 47.49], [-6.49, 0.05, 44.51], [-8.68, 6.04, 44.51], [-8.68, 6.04, 41.53], [-6.49, 0.05, 41.53], [-6.49, 0.05, 38.44], [-8.66, 6.03, 38.39], [-8.77, 6.05, 35.55], [-6.4, 0.05, 35.65]], "relaxed_positions_A": [[-0.84, 2.19, 7.6], [-0.84, 5.81, 7.6], [-3.0, 2.04, 8.44], [-3.0, 5.95, 8.44], [-4.31, 3.99, 8.43], [-0.06, 4.0, 8.76], [-0.14, 0.01, 8.94], [-4.0, 7.99, 9.04], [-0.65, 4.0, 10.99], [-3.31, 3.99, 10.93], [-3.32, 0.0, 11.22], [-1.04, 0.0, 11.42], [-6.56, 2.01, 12.17], [-6.56, 5.98, 12.17], [-4.17, 1.82, 12.3], [-4.17, 6.17, 12.3], [-0.89, 2.17, 14.43], [-0.89, 5.81, 14.43], [-3.28, 1.99, 14.56], [-3.28, 6.0, 14.56], [-4.32, 3.99, 15.35], [-0.05, 3.99, 15.55], [-0.02, 0.0, 15.72], [-3.93, 0.0, 15.74], [-0.65, 3.99, 17.76], [-3.3, 3.99, 17.79], [-3.33, 0.0, 17.96], [-1.04, 0.0, 18.16], [-6.56, 2.01, 18.95], [-6.56, 5.98, 18.95], [-4.17, 1.82, 19.08], [-4.17, 6.17, 19.08], [-0.89, 2.17, 21.2], [-0.89, 5.81, 21.2], [-3.28, 1.99, 21.33], [-3.28, 6.0, 21.33], [-4.32, 3.99, 22.12], [-0.05, 3.99, 22.32], [-0.02, 0.0, 22.49], [-3.93, 0.0, 22.52], [-0.65, 3.99, 24.54], [-3.3, 3.99, 24.56], [-3.33, 0.0, 24.73], [-1.04, 0.0, 24.93], [-6.56, 2.01, 25.72], [-6.56, 5.98, 25.72], [-4.17, 1.82, 25.85], [-4.17, 6.17, 25.85], [-0.89, 2.17, 27.98], [-0.89, 5.81, 27.98], [-3.27, 1.98, 28.1], [-3.27, 6.01, 28.1], [-4.33, 4.0, 28.83], [-0.04, 3.99, 29.07], [-0.05, 7.99, 29.34], [-3.93, 7.99, 29.25], [-0.69, 4.0, 31.29], [-3.35, 4.0, 31.27], [-3.34, 0.0, 31.46], [-1.03, 0.0, 31.84], [-6.36, 1.95, 31.92], [-6.36, 6.05, 31.92], [-4.13, 1.83, 32.55], [-4.13, 6.16, 32.55], [-7.4, 2.19, 7.6], [-7.39, 5.81, 7.6], [-9.56, 2.04, 8.44], [-9.56, 5.95, 8.44], [-10.87, 3.99, 8.43], [-6.61, 4.0, 8.76], [-6.7, 0.01, 8.94], [-10.55, 7.99, 9.04], [-7.2, 4.0, 10.99], [-9.87, 3.99, 10.93], [-9.88, 0.0, 11.22], [-7.6, 0.0, 11.42], [-13.11, 2.01, 12.17], [-13.11, 5.98, 12.17], [-10.73, 1.82, 12.3], [-10.73, 6.17, 12.3], [-7.45, 2.17, 14.43], [-7.45, 5.81, 14.43], [-9.83, 1.99, 14.56], [-9.83, 6.0, 14.56], [-10.87, 3.99, 15.35], [-6.61, 3.99, 15.55], [-6.58, 0.0, 15.72], [-10.49, 0.0, 15.74], [-7.21, 3.99, 17.76], [-9.86, 3.99, 17.79], [-9.89, 0.0, 17.96], [-7.59, 0.0, 18.16], [-13.11, 2.01, 18.95], [-13.11, 5.98, 18.95], [-10.73, 1.82, 19.08], [-10.73, 6.17, 19.08], [-7.45, 2.17, 21.2], [-7.45, 5.81, 21.2], [-9.83, 1.99, 21.33], [-9.83, 6.0, 21.33], [-10.87, 3.99, 22.12], [-6.61, 3.99, 22.32], [-6.58, 0.0, 22.49], [-10.49, 0.0, 22.52], [-7.21, 3.99, 24.54], [-9.86, 3.99, 24.56], [-9.89, 0.0, 24.73], [-7.59, 0.0, 24.93], [-13.11, 2.01, 25.72], [-13.11, 5.98, 25.72], [-10.73, 1.82, 25.85], [-10.73, 6.17, 25.85], [-7.45, 2.17, 27.98], [-7.45, 5.81, 27.98], [-9.83, 1.97, 28.1], [-9.83, 6.02, 28.1], [-10.87, 4.0, 28.83], [-6.61, 3.99, 29.08], [-6.61, 7.99, 29.36], [-10.5, 7.99, 29.27], [-7.28, 4.0, 31.28], [-9.97, 4.0, 31.3], [-9.93, 0.01, 31.49], [-7.62, 7.99, 31.86], [-12.89, 1.96, 32.01], [-12.89, 6.04, 32.01], [-10.66, 1.84, 32.64], [-10.66, 6.16, 32.65], [-2.11, 4.03, 56.39], [-4.28, 2.04, 56.34], [-4.29, 2.04, 53.56], [-2.1, 4.04, 53.61], [-2.11, 4.04, 50.46], [-4.29, 2.04, 50.46], [-4.29, 2.04, 47.48], [-2.11, 4.04, 47.48], [-2.11, 4.04, 44.5], [-4.29, 2.04, 44.5], [-4.29, 2.04, 41.51], [-2.11, 4.04, 41.51], [-2.12, 4.04, 38.45], [-4.28, 2.04, 38.53], [-4.4, 2.04, 35.73], [-2.03, 4.04, 35.6], [-10.85, 4.03, 56.39], [-13.03, 2.04, 56.34], [-13.03, 2.04, 53.56], [-10.84, 4.04, 53.61], [-10.85, 4.04, 50.46], [-13.03, 2.04, 50.46], [-13.03, 2.04, 47.48], [-10.85, 4.04, 47.48], [-10.85, 4.04, 44.5], [-13.03, 2.04, 44.5], [-13.03, 2.04, 41.51], [-10.85, 4.04, 41.51], [-10.88, 4.04, 38.41], [-13.03, 2.04, 38.33], [-0.06, 2.03, 35.53], [-10.8, 4.03, 35.62], [-6.48, 4.03, 56.39], [-8.66, 2.04, 56.34], [-8.66, 2.04, 53.56], [-6.47, 4.04, 53.61], [-6.48, 4.04, 50.46], [-8.66, 2.04, 50.46], [-8.66, 2.04, 47.48], [-6.48, 4.04, 47.48], [-6.48, 4.04, 44.5], [-8.66, 2.04, 44.5], [-8.66, 2.04, 41.51], [-6.48, 4.04, 41.51], [-6.52, 4.04, 38.44], [-8.65, 2.04, 38.39], [-8.78, 2.03, 35.58], [-6.44, 4.04, 35.58], [-2.11, 0.04, 56.39], [-4.28, 6.04, 56.34], [-4.29, 6.04, 53.56], [-2.1, 0.04, 53.61], [-2.11, 0.04, 50.46], [-4.29, 6.03, 50.46], [-4.29, 6.03, 47.48], [-2.11, 0.04, 47.48], [-2.11, 0.04, 44.5], [-4.29, 6.03, 44.5], [-4.29, 6.03, 41.51], [-2.11, 0.04, 41.51], [-2.12, 0.04, 38.47], [-4.28, 6.03, 38.53], [-4.4, 6.04, 35.73], [-2.07, 0.04, 35.65], [-10.85, 0.04, 56.39], [-13.03, 6.04, 56.34], [-13.03, 6.04, 53.56], [-10.84, 0.04, 53.61], [-10.85, 0.04, 50.46], [-13.03, 6.03, 50.46], [-13.03, 6.03, 47.48], [-10.85, 0.04, 47.48], [-10.85, 0.04, 44.5], [-13.03, 6.03, 44.5], [-13.03, 6.03, 41.51], [-10.85, 0.04, 41.51], [-10.88, 0.04, 38.46], [-13.03, 6.03, 38.33], [-0.06, 6.04, 35.53], [-10.8, 0.04, 35.74], [-6.48, 0.04, 56.39], [-8.66, 6.04, 56.34], [-8.66, 6.04, 53.56], [-6.47, 0.04, 53.61], [-6.48, 0.04, 50.46], [-8.66, 6.03, 50.46], [-8.66, 6.03, 47.48], [-6.48, 0.04, 47.48], [-6.48, 0.04, 44.5], [-8.66, 6.03, 44.5], [-8.66, 6.03, 41.51], [-6.48, 0.04, 41.51], [-6.52, 0.04, 38.47], [-8.65, 6.03, 38.39], [-8.78, 6.04, 35.58], [-6.4, 0.04, 35.66]], "largest_force_eV_per_A": 0.02}, "notes_on_the_results": {"warnings": ["Spin–orbit coupling may close or invert PbS's gap, so its edges may be out by a few tenths of an eV.", "In r²SCAN's narrower gaps the two crystals' bands overlap, so charge that passes between them may make the offsets too small.", "The comparison with measurements had no search of the whole zone, and took every spin–orbit shift from r²SCAN, so it doesn't test how the edges of PbS are found here."]}, "run_times": ["structure search with the learned potential PET-MAD and D3 (224 atoms): 266 s on 16 vCPUs (Intel Xeon).", "r²SCAN+rVV10 potentials and edges of a bulk crystal in our DFT code, 2 runs (2 to 16 atoms): 5 to 9 s each on 16 vCPUs (AMD EPYC).", "HSE06 band edges of a bulk crystal in our DFT code, 2 runs (2 to 16 atoms): 8 to 16 s each on 16 vCPUs (AMD EPYC).", "r²SCAN+rVV10 relaxation of a slab in our DFT code, 3 runs (96 to 224 atoms): 45 to 1,082 s each on 16 vCPUs (AMD EPYC).", "r²SCAN+rVV10 single point of a slab in our DFT code (224 atoms): 596 s on 60 vCPUs (AMD EPYC).", "r²SCAN+rVV10 single point of a slab in our DFT code, 2 runs (96 to 128 atoms): 106 to 234 s each on 16 vCPUs (AMD EPYC, Intel Xeon).", "HSE06 band edges of Cu₂CdSiSe₄, at listed points and over the zone, in our DFT code (16 atoms): 21 s on 16 vCPUs (AMD EPYC).", "HSE06 band edges of PbS, at listed points and over the zone, in our DFT code (2 atoms): 9 s on 16 vCPUs (AMD EPYC).", "HSE06 band edges of PbS over the zone, without and with spin–orbit coupling, each started from r²SCAN, in our DFT code (2 atoms): 54 s on 16 vCPUs (Intel Xeon)."]}